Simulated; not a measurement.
{"property": "segregation of a dopant, solute or vacancy to a planar fault", "host": "AlN", "host_structure": "wurtzite", "fault": "I1 stacking fault on (0 0 0 1)", "guest": "Sb on a site of N, neutral", "series": ["Guests on sites of N at the I1 stacking fault on (0 0 0 1) in wurtzite AlN"], "definition": "A segregation energy is that of the cell with the guest at a site, less that with it at the reference, 13.4 Å from the fault's middle. A negative one means that the fault binds the guest. The record is for this charge alone, which needn't be the stable one.", "method": "r²SCAN, with plane waves and PAW, in a fixed periodic cell of 264 sites, in which the faults lie 27 Å apart and the guest 10.8 Å from its images. The learned potential PET-MAD, which knows no charge, relaxed 24 starts, with the guest or its neighbours pushed off each site. r²SCAN relaxed every atom, from each ideal site and from a form off it, shaken and without symmetry. The plane waves faded out smoothly about a cutoff of 510 eV, with Gaussian smearing of 0.01 eV, and energies are taken to zero width. The k-mesh was 2×2×1, shifted off Γ. The DFT code's search for lower electronic states ran on each final structure, and included magnetic ones. HSE06 and PBEsol repeated the main sites as single points on r²SCAN's structures, at 480 and 480 eV. The structures were scaled by 1.002 for PBEsol, which brings the pure host to that functional's own volume. There is no spin–orbit coupling, and no vibration or temperature. Neighbours are listed out to 2.30 Å, or to 1.22 times the nearest one's distance if that is more.", "known_errors": "No segregation energy has been checked against a measurement. Wider or longer cells moved ten guests' energies by 0.003 eV (3%) on average, and at most by 0.019. A search with about three times the starts, and harder shakes, changed one of 32 cases drawn at random by over 0.01 eV: an interstitial H, by 0.08. None of those guests had a lone pair.", "segregation_energy_on_the_site_nearest_the_fault's_middle_eV": {"r2SCAN": -0.334, "HSE06": -0.343, "PBEsol": -0.309}, "agreement": "The methods agree on the sign. They span 0.034, or 10% of their mean size.", "sites": [{"height_ang": 0.95, "segregation_energy_eV": {"r2SCAN": -0.334, "HSE06": -0.343, "PBEsol": -0.309}, "r2SCAN": {"without_the_guest": {"stacking": "cubic", "neighbours_ang": "3 Al at 1.893, 1 Al at 1.911", "bader_charge_e": -2.5}, "neighbours_ang": "3 Al at 2.360, 1 Al at 2.405", "move_off_the_site_ang": 0.15, "bader_charge_e": -2.19, "gap_on_a_mesh_that_misses_the_band_edges_eV": 3.3}}, {"height_ang": -1.55, "segregation_energy_eV": {"r2SCAN": -0.128, "HSE06": -0.141, "PBEsol": -0.125}, "r2SCAN": {"without_the_guest": {"stacking": "hexagonal", "neighbours_ang": "3 Al at 1.889, 1 Al at 1.899", "bader_charge_e": -2.5}, "neighbours_ang": "3 Al at 2.352, 1 Al at 2.408", "move_off_the_site_ang": 0.09, "bader_charge_e": -2.18, "gap_on_a_mesh_that_misses_the_band_edges_eV": 3.11}}, {"height_ang": 3.45, "segregation_energy_eV": {"r2SCAN": 0.155}, "r2SCAN": {"without_the_guest": {"stacking": "hexagonal", "neighbours_ang": "3 Al at 1.889, 1 Al at 1.898", "bader_charge_e": -2.5}, "neighbours_ang": "3 Al at 2.351, 1 Al at 2.366", "move_off_the_site_ang": 0.03, "bader_charge_e": -2.21, "gap_on_a_mesh_that_misses_the_band_edges_eV": 3.62}}, {"height_ang": -4.04, "segregation_energy_eV": {"r2SCAN": 0.004}, "r2SCAN": {"without_the_guest": {"stacking": "hexagonal", "neighbours_ang": "3 Al at 1.889, 1 Al at 1.898", "bader_charge_e": -2.5}, "neighbours_ang": "3 Al at 2.356, 1 Al at 2.405", "move_off_the_site_ang": 0.12, "bader_charge_e": -2.19, "gap_on_a_mesh_that_misses_the_band_edges_eV": 3.43}}, {"height_ang": -11.52, "segregation_energy_eV": {"r2SCAN": 0.0}, "r2SCAN": {"without_the_guest": {"stacking": "hexagonal", "neighbours_ang": "3 Al at 1.889, 1 Al at 1.898", "bader_charge_e": -2.5}, "neighbours_ang": "3 Al at 2.357, 1 Al at 2.405", "move_off_the_site_ang": 0.12, "bader_charge_e": -2.2, "gap_on_a_mesh_that_misses_the_band_edges_eV": 3.6}}, {"height_ang": 13.41, "role": "the reference", "stands_at_eV": 0.0, "r2SCAN": {"without_the_guest": {"stacking": "hexagonal", "neighbours_ang": "3 Al at 1.889, 1 Al at 1.898", "bader_charge_e": -2.5}, "neighbours_ang": "3 Al at 2.357, 1 Al at 2.405", "move_off_the_site_ang": 0.12, "bader_charge_e": -2.2, "gap_on_a_mesh_that_misses_the_band_edges_eV": 3.64}}], "change_in_the_fault's_energy_for_each_percent_of_those_sites_mJ_per_m2": {"about": "It's an estimate for dilute guests spread at random, with no segregation. One part sums the energies on the 4 atomic planes of N nearest the fault, and is uncertain by about 0.4, from the reference alone. The other is from the fault's own stress, as each per cent changes the lattice by +0.391%, taken as alike along all axes.", "r2SCAN": 0.0, "its_parts": {"from_the_sites": -5.8, "from_the_lattice": 5.9}}, "relaxation_volume_at_the_reference_from_the_cell's_pressure_r2SCAN_ang3": 24.4, "clean_fault_r2SCAN": {"energy_mJ_per_m2": 105, "expansion_along_the_normal_ang": 0.036, "volume_for_each_site_ang3": 10.42}, "perfect_crystal_r2SCAN": {"space_group": "P6_3mc (186)", "unstrained_cell_to_which_the_indices_refer": {"a_ang": 3.107, "b_ang": 3.107, "c_ang": 4.979, "alpha": 90.0, "beta": 90.0, "gamma": 120.0}, "bulk_modulus_at_fixed_shape_and_sites_GPa": 211, "unstrained_gap_eV": 4.91}, "structures_r2SCAN": {"about": "The atoms are those nearest the guest, in Å from it, with z along the fault's normal.", "cell_ang": [[9.321, -5.382, 0.0], [0.0, 10.763, 0.0], [-1.554, 0.897, 27.42]], "at_a_height_of_0.95_ang": ["Sb 0.000 0.000 0.000", "Al -1.894 1.093 0.886", "Al 1.894 1.093 0.886", "Al 0.000 -2.187 0.886", "Al 0.000 0.000 -2.405", "N 0.000 1.893 -2.506", "N -1.639 -0.946 -2.506", "N 1.639 -0.946 -2.506", "Al 0.000 0.000 3.160", "N 1.624 2.800 0.156", "N 3.237 0.007 0.156", "N -1.613 -2.807 0.156", "N 1.613 -2.807 0.156", "N -3.237 0.007 0.156", "N -1.624 2.800 0.156", "N -1.630 0.941 2.748", "N 1.630 0.941 2.748", "N 0.000 -1.882 2.748"], "at_the_reference": ["Sb 0.000 0.000 0.000", "Al -1.895 -1.094 0.875", "Al 0.000 2.188 0.876", "Al 1.895 -1.094 0.876", "Al 0.000 0.000 -2.405", "Al 0.000 0.000 3.139", "N 1.635 -0.944 -2.540", "N -1.635 -0.944 -2.540", "N 0.000 1.888 -2.540", "N 1.593 2.812 0.123", "N 3.232 -0.026 0.123", "N -1.639 -2.786 0.123", "N 1.638 -2.786 0.123", "N -3.232 -0.026 0.123", "N -1.594 2.812 0.123", "N 0.000 1.883 2.728", "N -1.631 -0.942 2.728", "N 1.631 -0.942 2.728"]}, "run_times": ["r²SCAN relaxation of the perfect crystal, in the DFT code (4 atoms): 10 s on 8 vCPUs (AMD EPYC).", "r²SCAN relaxation of a fault, with single points of it and of the perfect crystal, in the DFT code (22 atoms): 43 s on 16 vCPUs (AMD EPYC).", "a search of a guest's sites and forms on the learned potential PET-MAD (264 atoms): 191 s on 16 vCPUs (Intel Xeon).", "r²SCAN runs of the wide cell without a guest, in the DFT code, 2 runs (264 atoms): 72 to 161 s each on 16 vCPUs (AMD EPYC, Intel Xeon).", "r²SCAN relaxation and single point of a guest at one site, in the DFT code, 12 runs (264 atoms): 195 to 857 s each on 16 vCPUs (AMD EPYC, Intel Xeon).", "HSE06 single points on r²SCAN's structures, in the DFT code (264 atoms): 2,597 s on 32 vCPUs (AMD EPYC 9755).", "PBEsol search for the perfect crystal's volume, in the DFT code (4 atoms): 4 s on 8 vCPUs (AMD EPYC).", "PBEsol single points on r²SCAN's structures, in the DFT code, 3 runs (264 atoms): 121 to 179 s each on 16 vCPUs (Intel Xeon)."]}